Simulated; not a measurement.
{"formula": "Ca3La4O9", "space_group": "R3", "property": "surface energy and band edges", "of": {"face": "(0 1 -1 2)", "terminations": ["O, with Ca at 0.30 Å, O at 0.62 Å and La at 0.85 Å beneath it as cut", "O, with Ca at 0.27 Å, O at 0.65 Å and Ca at 0.89 Å beneath it as cut"]}, "method": {"name": "r²SCAN on a slab", "program": "dft"}, "notes": ["The cut breaks 8.7 Ca–O (2.26 to 2.82 Å) and 5.2 La–O (2.28 to 2.34 Å) bonds per nm², for the two new faces together.", "The slab's two sides differ, so its energy and stress are their means, and any pair of numbers is in the order of the terminations.", "The slab is bare and stoichiometric. A learned potential (PET-OMat) chose its cut.", "The remaining notes are on the crystal's structure and ground state.", "The gap in r²SCAN is typically 20 to 30% too narrow, by our tests."], "caution": "Some of these results are doubtful; see the notes after them.", "values": {"mean_surface_energy_J_per_m2": null, "ionisation_energy_eV": null, "electron_affinity_eV": null}, "structure": {"cell": {"a": 6.029, "c": 26.612}, "sites": [["Ca", "3a", 0, 0, 0], ["Ca", "3a", 0, 0, 0.1808], ["Ca", "3a", 0, 0, 0.5635], ["La", "3a", 0, 0, 0.3064], ["La", "3a", 0, 0, 0.4365], ["La", "3a", 0, 0, 0.7376], ["La", "3a", 0, 0, 0.8722], ["O", "9b", 0.0229, 0.6668, 0.036], ["O", "9b", 0.0269, 0.3381, 0.9225], ["O", "9b", 0.0233, 0.6948, 0.4857]], "relaxed_in": "r²SCAN", "starting_structure": "a guess, made by putting other elements into a known structure and scaling its cell", "slab": {"atoms": 80, "thickness_A": 24.3, "surface_cell": {"a": 6.03, "b": 9.53, "gamma": 90.0}}}, "ground_state": {"method": "r²SCAN", "program": "dft", "energy_above_hull_meV_per_atom": 186, "magnetic_order": "none"}, "notes_on_the_results": {"notes": ["Those differ slightly, which adds to the error of any difference between the runs, and can by itself fail a check.", "As cut, the slab has an electric field inside, from a polar cut or from charge that passes between its sides, and it wasn't relaxed. Another termination of this face needn't have one. Such a field tilts a slab's levels, and makes its energy depend on its thickness. So its figures are unreliable, and none is given as a value.", "The remaining notes are on the crystal's structure and ground state.", "The crystal's relaxation moved far from the starting structure."], "on_the_method": {"known_error": "None applies, since it gives no value."}}, "run_times": {"this_property": ["The learned potential PET-OMat, first guess at the structure, which DFT may not use (16 atoms): 8 s on 4 vCPUs (Intel Xeon).", "The learned potential PET-OMat, screening and relaxations of candidate slabs, 5 runs (at most 128 atoms): from 2.1 min (1 face) to 18 min (15 faces) on 16 vCPUs (AMD EPYC), summing to 32 min.", "r²SCAN single point, 2 runs (48 atoms, cell with vacuum): 57 s (16 k-points) and 2.9 min (81 k-points) on 16 vCPUs (AMD EPYC).", "r²SCAN single point, 5 runs (16 atoms): from 22 s (48 k-points) to 28 s (60 k-points) on 4 vCPUs (AMD EPYC), summing to 2.0 min.", "r²SCAN single point, 17 runs: from 10 s (32 atoms, 24 k-points) to 8.6 min (80 atoms, 54 k-points, cell with vacuum) on 16 vCPUs (AMD EPYC), summing to 37 min.", "r²SCAN relaxation in a fixed cell, 3 runs (cell with vacuum): from 97 s (96 atoms, 3 k-points, 8 steps) to 4.8 min (144 atoms, 3 k-points, 13 steps) on 16 vCPUs (AMD EPYC), summing to 8.6 min.", "r²SCAN single point with band energies (144 atoms, 4 k-points, bands at 11 k-points, cell with vacuum): 4.5 min on 16 vCPUs (AMD EPYC).", "r²SCAN single point with band energies, 2 runs (16 atoms, bands at 1 k-point): 8 s (32 k-points) and 8 s (25 k-points) on 4 vCPUs (AMD EPYC).", "HSE06 single point with band energies (16 atoms, 25 k-points, bands at 2 k-points): 23 s on 16 vCPUs (AMD EPYC).", "Together these used 23 vCPU-hours.", "These runs were for 8 cuts of its faces together."]}}